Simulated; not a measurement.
{"material": "Pnma BiF₃(101) on P6₃/mmc MnTe(0001)", "family": "junctions of semiconductors and insulators", "design": {"substrate": "MnTe", "film": "BiF3", "fit": 1}, "method": "One abrupt interface between two stoichiometric slabs in vacuum, at 0 K, with the film strained to the substrate. Indices are on the axes of each space group's standard setting. Each crystal was relaxed beforehand in r²SCAN+rVV10 in VASP. The learned potential PET-MAD ranked its faces and endings, and with D3 chose the arrangement, and but for magnetic metals and some other magnets set the film's thinning and inner displacements and each slab's far face, which DFT holds as they are. r²SCAN+rVV10 in our DFT code (PAW, 480 eV, dipole correction) relaxed up to 6 Å on each side of the interface, and the same atoms of each slab alone, for up to three pairs of endings. The values are those of the pair with the highest work of separation less the cost of its two cuts, which is the potential's less what the bare slabs gain in DFT. Band edges are those of the unstrained bulk crystals in HSE06, plus any spin–orbit shift, lined up by the atoms' potentials in each slab's middle, and followed to the interface along any field there. The spin–orbit shifts of BiF₃ are HSE06's own, on that build. They're how far the whole zone's edges move, against the mean potential, when the coupling is turned on. The spin–orbit shifts of MnTe are from r²SCAN in VASP.", "check_against_measurements": {"summary": "The valence offsets were compared with published measurements on 103 pairs, whatever face was measured, and the conduction offsets on 40, many of them derived from measured gaps. They were 0.91 and 0.93 eV off (root mean square). Half of the valence offsets were within 0.38 eV, but 19 missed by over 1 eV, and the worst by 3.9 eV. Sorted afterwards, those with a face that is said to be made neutral by a partly filled plane, or with a warning of a field, did no better than predicting no change, and those with a gap of over 6 eV were about 1.2 eV off. The work and the dipole are unchecked. About a fifth of the library was added after this comparison: most of its magnets, ordered alloys and semimetals, every crystal of over 24 atoms, and those with Pr, Nd or a noble gas.", "properties": {"valence offset": {"bar": "missed, with a mean error in a change of 0.92 eV, against a bar of 0.35 and 1.76 for predicting no change", "least_change_taken_as_resolved": "0.95 eV"}, "conduction offset": {"bar": "missed, with a mean error in a change of 0.70 eV, against a bar of 0.35 and 1.42 for predicting no change", "least_change_taken_as_resolved": "0.95 eV"}}}, "warnings": ["HSE06 can miss a magnet's gap by over 1 eV. It makes those of iron(III)'s and chromium(III)'s oxides too wide, and those of manganese(II)'s compounds too narrow.", "Nothing tests how far the two crystals would react in time, or whether this interface could be grown. Other faces, endings or oxygen contents can give very different values."], "caution": "Some of these results are doubtful; see the notes after them.", "substrate": {"formula": "MnTe", "space_group": "P6_3/mmc", "lattice_lengths_A": [4.113, 4.113, 6.571], "face": "(0001)", "cells_in_the_ending": 2, "outer_planes_before_relaxing": "Te, Mn₂ at 1.6 Å", "on_the_relaxed_bare_face": "each element's outermost atom lies at a depth of 0.0 Å for Te and 1.5 Å for Mn", "space_group_note": "The group is that without the spins. The cell was relaxed in a magnetic order of lower symmetry.", "hse06_gap_eV": 1.07, "r2scan_rvv10_gap_without_spin_orbit_coupling_eV": 0.75, "spin_orbit_coupling_included": true, "bare_ionisation_energy_eV": 5.46, "bare_electron_affinity_eV": 4.4}, "film": {"formula": "BiF3", "space_group": "Pnma", "lattice_lengths_A": [6.781, 7.146, 4.369], "face": "(101)", "cells_in_the_ending": 1, "outer_planes_before_relaxing": "F, F at 0.5 Å, BiF₂ at 1.2 Å, BiF₂ at 1.8 Å (the cut goes through a plane of F₂, and leaves it partly filled, with F)", "on_the_relaxed_bare_face": "each element's outermost atom lies at a depth of 0.0 Å for F and 1.3 Å for Bi", "note": "The lattice lengths are the unstrained crystal's, and the bare levels the strained film's.", "hse06_gap_eV": 5.42, "r2scan_rvv10_gap_without_spin_orbit_coupling_eV": 5.67, "spin_orbit_coupling_included": true, "bare_ionisation_energy_eV": 9.41, "bare_electron_affinity_eV": 4.0}, "fit": "1 cell of BiF₃(101) on 4 of MnTe(0001), with [010] along [01-10], in 58.6 Å² and 136 atoms; the film is strained by +2.0% and −0.3% in the plane and −0.7% along its normal", "values": {"valence_offset_eV": -4.44, "conduction_offset_eV": -0.09, "work_of_separation_J_per_m2": 0.92, "shortest_distance_across_A": 2.03, "interface_dipole_eV": -0.49, "alignment": "between types I and II, as the two conduction edges are nearly level"}, "standard_errors": {}, "definitions": {"valence_offset_eV": "The film's valence edge less the substrate's.", "conduction_offset_eV": "The film's conduction edge less the substrate's.", "work_of_separation_J_per_m2": "The energy to part the interface into two relaxed slabs, with the film still strained.", "shortest_distance_across_A": "The shortest distance between an atom of the substrate and one of the film.", "interface_dipole_eV": "How far joining raises the film's levels against the substrate's, from where a common vacuum level puts them."}, "search": ["the learned potential PET-MAD, with D3's dispersion, relaxed 32 placings, and has a work of separation of 1.39 J/m² for this one", "MnTe(0001) is made neutral by a partly filled outer plane, and ends, before relaxing and in 2 cells of its face, in Te, Mn₂ at 1.6 Å", "BiF₃ ends, before relaxing and in one cell of its face, in F, F at 0.5 Å, BiF₂ at 1.2 Å, BiF₂ at 1.8 Å (the cut goes through a plane of F₂, and leaves it partly filled, with F)", "the potential has no spin, and was given Mg in place of Mn"], "other_endings": [], "bonding": "shortest distance across 2.03 Å (F–Mn, the film's atom first); contacts within 1.17 times their covalent radii and 0.7 Å of both atoms' shortest: F–Mn 6.8 per nm² at 2.03–2.14 Å, Bi–Te 3.4 per nm² at 2.98–3.18 Å", "magnetism": ["bulk MnTe is antiferromagnetic, with 4.3 µB on Mn, which came lowest from 6 collinear starts in VASP's r²SCAN before it was relaxed, by 33 meV for each magnetic atom; longer and non-collinear orders weren't tried, and the real crystal's may differ", "in our DFT code's spheres, which differ from VASP's, its magnetic atoms nearest the interface have 4.0 to 4.4 µB on Mn, against 4.3 to 4.4 µB on Mn at the bare face; inside the slab they have 4.4 µB on Mn", "MnTe's cells are counted as magnetic ones, and its slab's moments needn't cancel", "MnTe's spin–orbit shifts are for one arbitrary direction of its spins", "with spins started as in the bulk, the joined cell has 20.0 µB, and its parts 20.0"], "moments_of_the_structures_atoms_bohr_magnetons": [0.01, 4.37, 4.46, -0.02, 0.03, -4.35, -4.42, 0.01, 0.0, 4.36, 4.36, -0.0, 0.0, -4.35, -4.35, -0.0, -0.0, 4.35, 4.35, 0.0, -0.0, -4.32, -4.33, 0.0, -0.0, 4.36, 3.97, 0.03, 0.01, 4.37, 4.46, -0.02, 0.03, -4.35, -4.42, 0.01, 0.0, 4.36, 4.36, -0.0, 0.0, -4.35, -4.35, 0.0, -0.0, 4.35, 4.35, -0.0, -0.0, -4.37, -4.33, -0.0, 0.0, 4.36, 3.97, 0.02, -0.0, 0.0, 0.0, 0.0, -0.0, -0.0, -0.0, 0.0, -0.0, -0.0, 0.0, -0.0, 0.0, 0.0, 0.0, 0.0, -0.0, 0.0, 0.0, 0.0, -0.0, 0.0, 0.0, -0.0, -0.0, 0.0, 0.0, 0.0, 0.0, -0.0, -0.0, 0.0, 0.0, 0.0, 0.0, 0.0, 0.0, 0.0, 0.0, 0.0, 0.0, 0.0, 0.0, 0.0, 0.0, 0.0, 0.0, 0.0, 0.0, 0.0, 0.0, 0.0, 0.0, 0.0, 0.0, 0.0, 0.0, 0.0, 0.0, 0.0, 0.0, 0.0, 0.0, 0.0, 0.0, 0.0, 0.0, 0.0, 0.01, 0.0, 0.0, 0.01, 0.0, 0.01, 0.0, 0.01, 0.0, 0.08, 0.04, 0.04], "structure": {"cell_A": [[-6.169, -3.562, 0.0], [4.113, -7.123, 0.0], [0.0, 0.0, 56.0]], "symbols": "Te Mn Mn Te Te Mn Mn Te Te Mn Mn Te Te Mn Mn Te Te Mn Mn Te Te Mn Mn Te Te Mn Mn Te Te Mn Mn Te Te Mn Mn Te Te Mn Mn Te Te Mn Mn Te Te Mn Mn Te Te Mn Mn Te Te Mn Mn Te F F F F Bi F F Bi Bi F F Bi F F F F F F F F Bi F F Bi Bi F F Bi F F F F F F F F Bi F F Bi Bi F F Bi F F F F F F F F Bi F F Bi Bi F F Bi F F F F F F F F Bi F F Bi Bi F F Bi F F F F", "substrate_atoms": 56, "positions_from_the_learned_potential_A": [[-2.34, -6.1, 6.84], [-3.9, -7.0, 8.84], [-2.47, -3.79, 8.39], [2.08, -8.29, 10.05], [-4.12, -4.75, 10.57], [1.96, -3.61, 12.12], [-1.96, -3.5, 11.99], [0.0, -2.37, 13.79], [-2.06, -5.94, 13.79], [2.06, -3.56, 15.43], [-2.06, -3.56, 15.43], [-2.06, -1.19, 17.08], [-4.11, -4.75, 17.08], [2.06, -3.56, 18.72], [-2.06, -3.56, 18.72], [0.0, -2.37, 20.36], [-2.06, -5.94, 20.36], [2.06, -3.56, 22.0], [-2.06, -3.56, 22.0], [-2.06, -1.19, 23.65], [-4.11, -4.75, 23.65], [1.95, -3.59, 25.35], [-2.12, -3.45, 25.41], [-0.07, -2.38, 27.15], [-2.12, -5.95, 26.89], [-4.06, -7.05, 28.62], [-2.05, -3.82, 28.77], [-4.25, -4.88, 30.48], [-0.29, -9.66, 6.84], [-1.84, -10.56, 8.84], [-0.41, -7.35, 8.39], [0.02, -4.73, 10.05], [-2.06, -8.31, 10.57], [4.02, -7.17, 12.12], [0.09, -7.06, 11.99], [2.06, -5.94, 13.79], [0.0, -9.5, 13.79], [0.0, 0.0, 15.43], [0.0, -7.12, 15.43], [0.0, -4.75, 17.08], [-2.06, -8.31, 17.08], [0.0, 0.0, 18.72], [0.0, -7.12, 18.72], [2.06, -5.94, 20.36], [0.0, -9.5, 20.36], [0.0, 0.0, 22.0], [0.0, -7.12, 22.0], [0.0, -4.75, 23.65], [-2.06, -8.31, 23.65], [-6.08, -3.52, 25.56], [0.06, -7.19, 25.4], [2.04, -5.95, 27.14], [0.02, -9.45, 27.2], [-0.99, -0.61, 29.85], [-0.17, -6.73, 28.79], [-2.25, -8.48, 30.39], [2.66, -5.82, 49.16], [0.77, -2.54, 48.65], [-0.29, -5.15, 48.32], [-2.61, -6.48, 48.33], [-0.47, -0.38, 47.87], [-2.07, -2.13, 47.64], [-4.31, -3.44, 47.63], [1.74, -4.21, 47.69], [-2.06, -4.76, 47.09], [1.72, -6.8, 46.93], [-2.16, -9.04, 46.95], [0.14, -8.57, 46.46], [-0.12, -3.62, 46.22], [-3.99, -5.86, 46.22], [-1.16, -6.31, 45.77], [-0.21, -0.81, 45.7], [-3.06, -3.04, 45.23], [2.0, -4.66, 44.95], [0.96, -7.44, 44.52], [-1.22, -8.71, 44.53], [0.88, -2.71, 44.32], [-0.84, -4.28, 43.78], [-3.06, -5.57, 43.8], [3.05, -6.47, 43.8], [-0.96, -6.65, 43.36], [-1.18, -1.74, 43.33], [-5.1, -4.0, 43.33], [-2.84, -3.4, 42.84], [1.12, -5.7, 42.63], [-2.82, -7.97, 42.62], [0.06, -8.44, 42.03], [1.0, -2.93, 41.95], [-1.82, -5.17, 41.54], [3.23, -6.79, 41.46], [-1.92, -2.41, 40.86], [-4.17, -3.68, 40.87], [2.03, -4.69, 40.64], [0.37, -6.35, 40.15], [-1.88, -7.66, 40.14], [0.14, -1.44, 40.13], [0.25, -8.74, 39.71], [0.03, -3.83, 39.69], [-3.89, -6.09, 39.69], [-1.63, -5.49, 39.2], [2.32, -7.79, 38.98], [-1.61, -10.06, 38.98], [-2.84, -3.4, 38.39], [2.21, -5.02, 38.3], [-0.62, -7.26, 37.89], [0.32, -1.75, 37.82], [-0.71, -4.5, 37.21], [-2.96, -5.77, 37.22], [3.23, -6.78, 36.99], [1.58, -8.44, 36.51], [-0.67, -9.75, 36.49], [1.35, -3.53, 36.49], [-2.62, -3.67, 36.06], [1.26, -5.95, 35.9], [-2.67, -8.22, 35.98], [-0.42, -7.57, 35.59], [-0.61, -2.8, 35.31], [-4.71, -4.95, 35.5], [-1.0, -5.3, 34.56], [3.29, -7.31, 34.68], [-3.35, -2.0, 34.25], [1.6, -3.64, 34.22], [0.4, -7.02, 32.89], [-2.07, -7.45, 33.55], [0.51, -1.6, 33.43], [-1.5, -3.14, 32.6], [-3.29, -4.74, 33.54], [2.54, -5.43, 32.93], [-1.45, -5.42, 32.41], [2.83, -7.76, 31.97], [-1.24, -10.06, 33.0], [0.63, -9.12, 31.92], [0.74, -4.54, 32.02], [-0.81, -5.11, 29.69], [1.05, -7.34, 30.13], [-1.73, -2.39, 30.0]], "relaxed_positions_A": [[-2.34, -6.1, 6.84], [-3.9, -7.0, 8.84], [-2.47, -3.79, 8.39], [2.08, -8.29, 10.05], [-4.12, -4.75, 10.57], [1.96, -3.61, 12.12], [-1.96, -3.5, 11.99], [0.0, -2.37, 13.79], [-2.06, -5.94, 13.79], [2.06, -3.56, 15.43], [-2.06, -3.56, 15.43], [-2.06, -1.19, 17.08], [-4.11, -4.75, 17.08], [2.06, -3.56, 18.72], [-2.06, -3.56, 18.72], [0.0, -2.37, 20.36], [-2.06, -5.94, 20.36], [2.06, -3.56, 22.0], [-2.06, -3.56, 22.0], [-2.06, -1.19, 23.65], [-4.11, -4.75, 23.65], [1.99, -3.6, 25.27], [-2.1, -3.53, 25.29], [-0.05, -2.41, 26.93], [-2.09, -5.96, 26.81], [-4.09, -7.04, 28.48], [-2.06, -3.76, 28.59], [-4.3, -4.82, 30.13], [-0.29, -9.66, 6.84], [-1.84, -10.56, 8.84], [-0.41, -7.35, 8.39], [0.02, -4.73, 10.05], [-2.06, -8.31, 10.57], [4.02, -7.17, 12.12], [0.09, -7.06, 11.99], [2.06, -5.94, 13.79], [0.0, -9.5, 13.79], [0.0, 0.0, 15.43], [0.0, -7.12, 15.43], [0.0, -4.75, 17.08], [-2.06, -8.31, 17.08], [0.0, 0.0, 18.72], [0.0, -7.12, 18.72], [2.06, -5.94, 20.36], [0.0, -9.5, 20.36], [0.0, 0.0, 22.0], [0.0, -7.12, 22.0], [0.0, -4.75, 23.65], [-2.06, -8.31, 23.65], [-6.13, -3.54, 25.31], [0.02, -7.15, 25.28], [1.98, -5.97, 27.02], [0.01, -9.43, 26.99], [0.06, 0.04, 28.52], [-0.17, -6.79, 28.73], [-2.25, -8.33, 30.13], [3.03, -5.72, 48.98], [1.13, -2.44, 48.48], [0.08, -5.05, 48.15], [-2.24, -6.38, 48.15], [-0.11, -0.28, 47.7], [-1.7, -2.03, 47.47], [-3.94, -3.34, 47.45], [2.11, -4.11, 47.51], [-1.69, -4.66, 46.92], [2.08, -6.71, 46.75], [-1.79, -8.94, 46.77], [0.51, -8.47, 46.28], [0.25, -3.52, 46.05], [-3.62, -5.76, 46.05], [-0.79, -6.21, 45.59], [0.15, -0.71, 45.52], [-2.69, -2.94, 45.06], [2.37, -4.57, 44.77], [1.33, -7.35, 44.35], [-0.85, -8.61, 44.35], [1.24, -2.61, 44.15], [-0.47, -4.18, 43.61], [-2.69, -5.47, 43.62], [3.41, -6.37, 43.62], [-0.59, -6.55, 43.18], [-0.81, -1.65, 43.16], [-4.73, -3.9, 43.16], [-2.47, -3.3, 42.67], [1.48, -5.6, 42.45], [-2.45, -7.87, 42.45], [0.43, -8.34, 41.86], [1.37, -2.83, 41.77], [-1.46, -5.07, 41.36], [3.6, -6.69, 41.29], [-1.55, -2.31, 40.68], [-3.8, -3.58, 40.69], [2.39, -4.59, 40.46], [0.74, -6.25, 39.98], [-1.51, -7.57, 39.96], [0.51, -1.34, 39.96], [0.62, -8.64, 39.54], [0.39, -3.74, 39.51], [-3.52, -5.99, 39.51], [-1.27, -5.39, 39.02], [2.69, -7.69, 38.81], [-1.24, -9.96, 38.8], [-2.47, -3.3, 38.21], [2.58, -4.92, 38.13], [-0.25, -7.16, 37.72], [0.69, -1.66, 37.64], [-0.35, -4.4, 37.03], [-2.59, -5.67, 37.05], [3.6, -6.68, 36.82], [1.94, -8.34, 36.33], [-0.31, -9.66, 36.32], [1.71, -3.43, 36.31], [-2.25, -3.58, 35.88], [1.6, -5.83, 35.76], [-2.31, -8.11, 35.84], [-0.03, -7.5, 35.37], [-0.23, -2.72, 35.14], [-4.24, -4.87, 35.24], [-0.88, -5.22, 34.43], [3.69, -7.19, 34.58], [-3.03, -2.05, 34.13], [2.04, -3.6, 34.08], [0.82, -6.79, 33.15], [-1.53, -7.58, 33.37], [0.92, -1.57, 33.15], [-1.19, -3.2, 32.34], [-3.05, -4.8, 33.03], [2.98, -5.47, 32.87], [-0.94, -5.43, 32.22], [2.96, -7.77, 32.04], [-0.99, -10.08, 32.72], [1.15, -8.97, 31.71], [1.02, -4.48, 31.95], [-0.7, -4.95, 29.68], [0.84, -7.08, 30.47], [-1.83, -2.18, 29.84]], "largest_force_eV_per_A": 0.057}, "notes_on_the_results": {"warnings": ["MnTe's bare levels, and so the dipole, are those of its partly filled plane, and may be far from a real surface's. So may the line-up, where the crystals hardly bond.", "BiF₃'s bare levels, and so the dipole, are those of its partly filled plane, and may be far from a real surface's. So may the line-up, where the crystals hardly bond.", "The joined cell has rearranged, moving an atom of F in BiF₃ by 3.6 Å, and another search could end elsewhere.", "The crystals have begun to react or mix, and the values include that. These atoms have lost at least half of their shortest bonds to their own crystal, and are bonded to the other: 2 F of BiF₃ (from Bi to Mn).", "The comparison with measurements had no search of the whole zone, and took every spin–orbit shift from r²SCAN, so it doesn't test how the edges of BiF₃ are found here."]}, "run_times": ["structure search with the learned potential PET-MAD and D3 (136 atoms): 662 s on 16 vCPUs (AMD EPYC).", "r²SCAN+rVV10 potentials and edges of a bulk crystal in our DFT code, 2 runs (4 to 16 atoms): 6 s each on 16 vCPUs (AMD EPYC).", "HSE06 band edges of a bulk crystal in our DFT code, 2 runs (4 to 16 atoms): 12 to 14 s each on 16 vCPUs (AMD EPYC, Intel Xeon).", "r²SCAN+rVV10 relaxation of a slab in our DFT code, 4 runs (56 to 136 atoms): 64 to 2,053 s each on 16 vCPUs (AMD EPYC, Intel Xeon).", "r²SCAN+rVV10 single point of a slab in our DFT code (136 atoms): 453 s on 60 vCPUs (Intel Xeon).", "r²SCAN+rVV10 single point of a slab in our DFT code, 2 runs (56 to 80 atoms): 95 to 120 s each on 16 vCPUs (AMD EPYC).", "HSE06 band edges of MnTe, at listed points and over the zone, in our DFT code (4 atoms): 14 s on 16 vCPUs (AMD EPYC).", "HSE06 band edges of BiF₃, at listed points and over the zone, in our DFT code (16 atoms): 13 s on 16 vCPUs (AMD EPYC).", "HSE06 band edges of BiF₃ over the zone, without and with spin–orbit coupling, each started from r²SCAN, in our DFT code (16 atoms): 72 s on 16 vCPUs (Intel Xeon)."]}